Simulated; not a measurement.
{"series": "Fe clusters on bare InP(110)", "what_changes": "the number of atoms", "about": "These values are gathered from the members' own records, and the series may have further members that aren't given here. A pair of members is compared in the methods that have both. The methods disagree on it if two put it in opposite orders, each by more than any stated margin, and it's otherwise too close to tell if one is within that margin. Signs are counted likewise. A percentage is null where the mean size is within the margin. Agreement between methods doesn't show that they're right.", "quantities": [{"quantity": "energy per atom over the bulk metal, in eV", "methods_and_checks": ["Slab DFT in our DFT code, on the lowest flat and heaped clusters that a search with learned potentials and DFT found. Each semilocal method relaxed those, and any hybrid's or VASP's values are single points. A positive binding is a gain. One that breaks or much stretches a bond of the slab counts as reacted, and is used only where no other was found, or where most clusters react. A cluster is heaped if an atom sits on top of others, or stands over 1.2 Å above one and clearly further from the slab, so an upright one counts. Any other is called flat, and can be tilted, puckered or even three-dimensional. Either may be a saddle. This method missed our own marks against measurements. In r²SCAN+rVV10, dimers' binding on metals had a median error of 47% (0.09 eV; always guessing the measured median gives 34%), too strong in 6 of 14, with the right sign in 10 of 11 changes over 0.1 eV. Lone atoms' binding, nearly all on metals, had a median error of 26% (0.53 eV; always guessing the measured median gives 15%), too strong in 21 of 26, with the right sign in 48 of 62 changes over 0.1 eV. Whether the flat cluster of six is the lower gave the observed wetting in 50 of 59 pairs, and wrongly said 'wets' in 9 and 'does not wet' in 0, while guessing that metals alone are wetted gets 50. No nitride, silica or passivated face was among these. The search can miss a form's lowest cluster, and the slab, its mesh or a sheet's cell can be too small. A search of twice the effort from another seed, on 25 random pairs whose surface mostly stays intact, ended over 0.1 eV lower for 8 of 129 structures and as much higher for 1 (by at most 1.2 eV, or 11% of that one's binding against free atoms). It found 6 forms that the first hadn't, and missed 3. With a denser mesh (and a metal one layer thicker) or a wider sheet, the binding per atom of 12 clusters of four against free atoms moved by at most 0.09 eV (2%). Heaped less flat moved by at most 0.11 eV (10% of its mean size), but for one case whose new search missed the lowest heap, by 2.0 eV."], "members": [{"member": "2 atoms", "note": "The cluster that the energies use lies wholly beneath the slab's top layer, so they say nothing of how the metal binds to this surface or wets it. In PBEsol and rev-vdW-DF2 a structure is from another search. The surface reacts, and a lower structure may well have been missed.", "r²SCAN+rVV10": 1.08, "PBEsol": 1.04, "rev-vdW-DF2": 1.01}, {"member": "3 atoms", "note": "In PBEsol and rev-vdW-DF2 a structure is from another search. The surface reacts, and a lower structure may well have been missed.", "r²SCAN+rVV10": 0.93, "PBEsol": 0.82, "rev-vdW-DF2": 0.79}], "agreement": {"margin": 0.04, "all methods": {"on_each_member's_sign": {"agree": 2, "disagree": 0}, "on_each_pair's_order": {"agree": 1, "disagree": 0}}, "PBEsol against r²SCAN+rVV10": {"on_each_member's_sign": {"agree": 2, "disagree": 0}, "on_each_pair's_order": {"agree": 1, "disagree": 0}, "mean_difference": -0.075, "mean_absolute_difference_as_percent_of_the_mean_size": 7.5, "mean_absolute_difference_in_changes_between_members_as_percent_of_their_mean_size": 46.7}, "rev-vdW-DF2 against r²SCAN+rVV10": {"on_each_member's_sign": {"agree": 2, "disagree": 0}, "on_each_pair's_order": {"agree": 1, "disagree": 0}, "mean_difference": -0.105, "mean_absolute_difference_as_percent_of_the_mean_size": 10.4, "mean_absolute_difference_in_changes_between_members_as_percent_of_their_mean_size": 46.7}}}]}